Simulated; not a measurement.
{"material": "amorphous Y₄₀Al₃₅Si₂₅ oxide", "family": "silicate, aluminate and oxynitride glasses", "design": {"Al": 35, "Mg": 0, "Sr": 0, "La": 0, "Y": 40, "Sc": 0, "Ta": 0, "Ti": 0, "nitrogen": 0}, "nominal_atomic_percent": {"Y": 15.24, "Al": 13.33, "Si": 9.52, "O": 61.91}, "method": "One small cell of this glass, which a learned potential quenched from the melt. r²SCAN in the DFT code relaxed the atoms without spin, in a cell whose volume the potential had set, and HSE06 was run on the result. A gap lies between a cell's highest filled and lowest empty levels at Γ, so tail and defect states count. The formation energy is from the elements' crystals and O₂ and N₂ molecules, with no correction. The quench is many orders of magnitude faster than any real melt's, and the glass has no hydrogen or pores, so a deposited film may be denser or lighter. This composition may crystallise or unmix when it is really melted.", "check_against_measurements": "None of these values has been checked against measurements.", "atoms_in_the_cell": {"Al": 11, "O": 50, "Si": 7, "Y": 13}, "shows_crystalline_order": false, "formation_energy_ev_per_atom": -3.379, "r2scan_gap_ev": 4.62, "hse06_gap_ev": 5.687, "relaxation": {"converged": true, "steps": 9, "energy_change_ev": -0.089, "largest_force_left_ev_per_angstrom": 0.04}, "structure_from_the_learned_potential": {"cubic_cell_side_angstrom": 10.203, "positions_angstrom": {"Al": [[6.775, 3.478, 5.362], [8.598, 3.616, 7.841], [7.855, 5.48, 2.983], [5.1, 0.809, 0.851], [2.858, 8.678, 1.575], [3.07, 5.568, 7.241], [1.541, 6.99, 9.665], [1.498, 4.116, 9.134], [0.236, 1.749, 1.068], [4.607, 2.53, 3.376], [2.4, 4.665, 3.937]], "O": [[0.63, 7.586, 5.49], [5.211, 7.356, 4.819], [7.69, 7.831, 8.267], [7.592, 2.506, 8.827], [8.484, 6.532, 5.75], [9.36, 6.406, 3.317], [3.175, 7.724, 10.0], [5.61, 4.337, 0.116], [10.049, 6.28, 9.944], [0.389, 8.478, 8.749], [3.155, 9.253, 5.812], [4.948, 1.264, 7.213], [3.451, 1.261, 3.855], [5.609, 2.311, 4.784], [9.169, 10.114, 6.761], [1.731, 6.419, 7.957], [1.172, 8.266, 0.942], [1.259, 1.299, 2.361], [6.778, 0.401, 0.408], [2.504, 0.452, 8.21], [3.824, 9.983, 1.142], [4.134, 7.572, 2.451], [4.505, 1.626, 9.597], [0.105, 4.122, 7.995], [5.59, 7.143, 10.137], [8.903, 1.933, 1.988], [5.572, 2.044, 2.009], [0.98, 0.845, 4.895], [5.876, 4.528, 6.465], [3.838, 4.062, 3.063], [8.057, 0.848, 4.374], [8.328, 3.06, 6.176], [7.582, 4.067, 3.907], [4.407, 6.753, 7.785], [4.896, 9.299, 8.617], [8.325, 4.868, 1.404], [0.856, 3.888, 3.647], [7.878, 5.221, 8.245], [6.813, 9.461, 6.199], [8.754, 8.732, 4.351], [2.827, 5.398, 5.509], [2.187, 5.357, 0.167], [0.758, 3.216, 0.303], [3.082, 4.053, 8.173], [10.08, 0.379, 0.038], [8.707, 8.528, 0.706], [2.114, 6.076, 2.902], [6.551, 6.597, 2.597], [6.092, 9.26, 3.221], [2.169, 9.209, 3.208]], "Si": [[5.568, 7.729, 3.268], [9.455, 7.282, 4.685], [1.969, 0.593, 3.602], [10.156, 8.968, 0.07], [4.068, 0.579, 8.405], [8.218, 9.871, 5.463], [4.531, 7.756, 9.113]], "Y": [[7.447, 9.972, 8.475], [6.484, 6.666, 6.683], [0.45, 5.156, 1.683], [9.542, 2.5, 4.297], [5.281, 3.396, 8.328], [2.803, 7.513, 4.57], [7.263, 2.961, 0.801], [7.909, 10.058, 2.249], [4.153, 5.547, 1.251], [7.691, 6.521, 10.14], [9.731, 6.47, 7.678], [1.227, 9.733, 6.794], [4.97, 0.159, 5.274]]}}, "structure_relaxed_by_dft": {"cubic_cell_side_angstrom": 10.203, "positions_angstrom": {"Al": [[6.76, 3.499, 5.368], [8.569, 3.657, 7.847], [7.869, 5.503, 2.993], [5.113, 0.786, 0.87], [2.858, 8.679, 1.573], [3.066, 5.555, 7.237], [1.531, 6.993, 9.654], [1.474, 4.107, 9.116], [0.254, 1.754, 1.069], [4.61, 2.505, 3.39], [2.402, 4.645, 3.942]], "O": [[0.624, 7.589, 5.492], [5.197, 7.418, 4.806], [7.669, 7.89, 8.292], [7.547, 2.582, 8.854], [8.466, 6.542, 5.729], [9.396, 6.395, 3.325], [3.172, 7.703, 10.012], [5.564, 4.296, 0.147], [10.043, 6.271, 9.92], [0.396, 8.491, 8.756], [3.146, 9.234, 5.831], [5.05, 1.169, 7.262], [3.457, 1.233, 3.866], [5.598, 2.311, 4.813], [9.146, 10.14, 6.731], [1.739, 6.426, 7.95], [1.176, 8.272, 0.936], [1.303, 1.285, 2.329], [6.791, 0.387, 0.386], [2.535, 0.446, 8.219], [3.806, 9.991, 1.132], [4.146, 7.572, 2.446], [4.534, 1.605, 9.604], [0.087, 4.137, 7.972], [5.588, 7.094, 10.164], [8.923, 1.951, 2.009], [5.598, 2.009, 2.037], [0.98, 0.835, 4.872], [5.875, 4.536, 6.495], [3.84, 4.034, 3.069], [8.042, 0.848, 4.355], [8.303, 3.072, 6.188], [7.541, 4.096, 3.903], [4.419, 6.718, 7.811], [4.906, 9.252, 8.646], [8.321, 4.887, 1.405], [0.862, 3.868, 3.65], [7.875, 5.283, 8.223], [6.817, 9.411, 6.14], [8.768, 8.736, 4.323], [2.835, 5.404, 5.502], [2.168, 5.346, 0.154], [0.729, 3.226, 0.289], [3.057, 4.041, 8.167], [10.058, 0.389, 0.051], [8.743, 8.514, 0.742], [2.145, 6.042, 2.876], [6.597, 6.658, 2.627], [6.068, 9.301, 3.182], [2.174, 9.196, 3.208]], "Si": [[5.574, 7.766, 3.257], [9.452, 7.289, 4.68], [1.976, 0.581, 3.587], [10.167, 8.986, 0.074], [4.094, 0.54, 8.433], [8.216, 9.867, 5.43], [4.536, 7.715, 9.14]], "Y": [[7.361, 10.023, 8.39], [6.489, 6.68, 6.692], [0.455, 5.153, 1.675], [9.541, 2.493, 4.307], [5.261, 3.391, 8.359], [2.811, 7.507, 4.558], [7.252, 2.981, 0.831], [7.925, 10.066, 2.224], [4.11, 5.529, 1.274], [7.725, 6.566, 10.144], [9.741, 6.48, 7.65], [1.237, 9.741, 6.787], [4.964, 0.142, 5.271]]}}, "run_times": ["a learned potential's quench at 7 K/ps in LAMMPS, 4 melts to a run, 4 runs (399 atoms): 4,811 to 4,878 s each on 4 vCPUs (AMD EPYC).", "a learned potential's quench of 6 small cells in LAMMPS (79 atoms): 283 s on 4 vCPUs (AMD EPYC).", "r²SCAN relaxation, 6 runs (79 to 81 atoms): 22 to 69 s each on 16 vCPUs (AMD EPYC, Intel Xeon).", "r²SCAN single point, 6 runs (79 to 81 atoms): 6 to 12 s each on 16 vCPUs (AMD EPYC).", "HSE06 single point, 6 runs (79 to 81 atoms): 18 to 23 s each on 16 vCPUs (AMD EPYC)."]}